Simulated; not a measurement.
{"formula": "FrRb2Ag3P2", "space_group": "R-3m", "property": "effective masses", "method": {"name": "r²SCAN+rVV10 without spin–orbit coupling or phonons, as the bare bands' conductivity masses, averaged over each edge's carriers at 300 K", "program": "The DFT code and BoltzTraP2 26.3.1", "known_error": "In our tests against HSE06 with spin–orbit coupling, r²SCAN's mean masses were 8% off for the electrons of 12 semiconductors and 13% off for the holes of nine, which were mostly too light."}, "notes": ["A carrier's mass is the harmonic mean over directions.", "The distance to the next band is the least at one k-point, among the states within 0.1 eV of the edge.", "Spin–orbit coupling on its heavy atoms can change the masses markedly.", "Spin–orbit coupling splits a degenerate valence top, and can make the holes' density-of-states mass lighter.", "Coordinates of k are in the reciprocal axes of the conventional cell.", "The remaining notes are on the crystal's structure and ground state.", "Nearly all the compounds of Fr from which the hull is built are copies of like elements' compounds, so a missing competing phase is likelier than usual.", "The gap in r²SCAN+rVV10 is typically 20 to 30% too narrow, by our tests."], "structure": {"cell": {"a": 6.127, "c": 21.338}, "sites": [["Fr", "3a", 0, 0, 0], ["Rb", "6c", 0, 0, 0.4078], ["Ag", "9d", 0.5, 0, 0.5], ["P", "6c", 0, 0, 0.246]], "relaxed_in": "r²SCAN+rVV10", "starting_structure": "a guess, made by putting other elements into another crystal's structure, with its cell estimated from like compounds, by learned potentials and a fit to DFT's volumes"}, "values": {"electron_mass_mₑ": 0.34, "electron_masses_by_direction_mₑ": {"in the ab plane": 0.3, "along c": 0.47}, "electron_density_of_states_mass_mₑ": 0.34, "effective_density_of_conduction_states_at_300_K_per_cm3": 4.9e+18, "conduction_bottom_at": "zone-boundary point k = (0, 0, 1.5)", "distance_to_the_next_conduction_band_eV": 0.53, "hole_mass_mₑ": 0.92, "hole_masses_by_direction_mₑ": {"in the ab plane": 0.84, "along c": 1.1}, "hole_density_of_states_mass_mₑ": 2.0, "effective_density_of_valence_states_at_300_K_per_cm3": 7e+19, "valence_top_at": "zone-boundary point k = (0, 0, 1.5)", "distance_to_the_next_valence_band_eV": 0.0}, "ground_state": {"method": "r²SCAN+rVV10", "program": "dft", "energy_above_hull_meV_per_atom": 0, "magnetic_order": "none"}, "notes_on_the_results": {"notes": ["Two bands meet at the valence top, to within 5 meV."]}, "run_times": {"this_property": ["r²SCAN+rVV10 single point with band energies (8 atoms, 50 k-points, bands at 32 k-points): 12 s on 4 vCPUs (AMD EPYC).", "r²SCAN+rVV10 single point with band energies, 5 runs (8 atoms, 50 k-points): from 10 s (bands at 84 k-points) to 26 s (bands at 320 k-points) on 16 vCPUs, summing to 92 s.", "BoltzTraP2, band interpolation and Boltzmann transport (8 atoms, 4 bands, 549 irreducible k-points): 14 s on 4 vCPUs (Intel Xeon).", "Together these used 26 vCPU-minutes."]}}